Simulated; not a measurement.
{"material": "P4₂/mnm Bi₂MgO₆(100) on R-3m MgCN₂(01-12)", "family": "junctions of semiconductors and insulators", "design": {"substrate": "MgCN2", "film": "Bi2MgO6", "fit": 1}, "method": "One abrupt interface between two stoichiometric slabs in vacuum, at 0 K, with the film strained to the substrate. Indices are on the axes of each space group's standard setting. Each crystal was relaxed beforehand in r²SCAN+rVV10 in VASP. The learned potential PET-MAD ranked its faces and endings, and with D3 chose the arrangement, and but for magnetic metals and some other magnets set the film's thinning and inner displacements and each slab's far face, which DFT holds as they are. r²SCAN+rVV10 in our DFT code (PAW, 480 eV, dipole correction) relaxed up to 6 Å on each side of the interface, and the same atoms of each slab alone, for up to three pairs of endings. The values are those of the pair with the highest work of separation less the cost of its two cuts, which is the potential's less what the bare slabs gain in DFT. Band edges are those of the unstrained bulk crystals in HSE06, plus any spin–orbit shift from r²SCAN in VASP, lined up by the atoms' potentials in each slab's middle, and followed to the interface along any field there.", "check_against_measurements": {"summary": "The valence offsets were compared with published measurements on 103 pairs, whatever face was measured, and the conduction offsets on 40, many of them derived from measured gaps. They were 0.91 and 0.93 eV off (root mean square). Half of the valence offsets were within 0.38 eV, but 19 missed by over 1 eV, and the worst by 3.9 eV. Sorted afterwards, those with a face that is said to be made neutral by a partly filled plane, or with a warning of a field, did no better than predicting no change, and those with a gap of over 6 eV were about 1.2 eV off. The work and the dipole are unchecked. About a fifth of the library was added after this comparison: most of its magnets, ordered alloys and semimetals, every crystal of over 24 atoms, and those with Pr, Nd or a noble gas.", "properties": {"valence offset": {"bar": "missed, with a mean error in a change of 0.92 eV, against a bar of 0.35 and 1.76 for predicting no change", "least_change_taken_as_resolved": "0.95 eV"}, "conduction offset": {"bar": "missed, with a mean error in a change of 0.70 eV, against a bar of 0.35 and 1.42 for predicting no change", "least_change_taken_as_resolved": "0.95 eV"}}}, "known_limit": "Our DFT code often warns that a k-mesh, which is shifted off Γ, lacks the crystal's symmetry. For 107 bulk crystals with that warning, the HSE06 gaps were within 0.1 eV of VASP's. Its effect on the slabs is untested.", "warnings": ["Spin–orbit coupling may close or invert Bi₂MgO₆'s gap, which these edges don't allow for, so they may be out by a few tenths of an eV.", "Nothing tests how far the two crystals would react in time, or whether this interface could be grown. Other faces, endings or oxygen contents can give very different values."], "caution": "Some of these results are doubtful; see the notes after them.", "substrate": {"formula": "MgCN2", "space_group": "R-3m", "lattice_lengths_A": [3.243, 3.243, 14.116], "face": "(01-12)", "cells_in_the_ending": 1, "outer_planes_before_relaxing": "N, MgC at 0.5 Å, N at 0.9 Å, N at 2.6 Å", "on_the_relaxed_bare_face": "each element's outermost atom lies at a depth of 0.0 Å for N, 0.3 Å for C and 0.5 Å for Mg", "hse06_gap_eV": 5.03, "r2scan_rvv10_gap_without_spin_orbit_coupling_eV": 4.21, "spin_orbit_coupling_included": false, "bare_ionisation_energy_eV": 6.16, "bare_electron_affinity_eV": 1.13}, "film": {"formula": "Bi2MgO6", "space_group": "P4_2/mnm", "lattice_lengths_A": [4.826, 4.826, 9.764], "face": "(100)", "cells_in_the_ending": 1, "outer_planes_before_relaxing": "O₃, Bi₂Mg at 1.0 Å, O₃ at 1.9 Å, O₃ at 2.4 Å", "on_the_relaxed_bare_face": "each element's outermost atom lies at a depth of 0.0 Å for O, 1.1 Å for Mg and 1.1 Å for Bi", "note": "The lattice lengths are the unstrained crystal's, and the bare levels the strained film's.", "hse06_gap_eV": 1.07, "r2scan_rvv10_gap_without_spin_orbit_coupling_eV": 0.1, "spin_orbit_coupling_included": true, "bare_ionisation_energy_eV": 9.06, "bare_electron_affinity_eV": 7.99}, "fit": "1 cell of Bi₂MgO₆(100) on 3 of MgCN₂(01-12), with [010] along [01-1-1], in 49.3 Å² and 174 atoms; the film is strained by +4.9% and −0.4% in the plane and −2.8% along its normal", "values": {"valence_offset_eV": -1.1, "conduction_offset_eV": -5.05, "work_of_separation_J_per_m2": 1.53, "shortest_distance_across_A": 1.98, "interface_dipole_eV": 1.81, "alignment": "a broken gap (type III), with the lower conduction edge in Bi₂MgO₆ and the higher valence edge in MgCN₂"}, "standard_errors": {"valence_offset_eV": 0.2, "conduction_offset_eV": 0.2, "interface_dipole_eV": 0.2}, "definitions": {"valence_offset_eV": "The film's valence edge less the substrate's.", "conduction_offset_eV": "The film's conduction edge less the substrate's.", "work_of_separation_J_per_m2": "The energy to part the interface into two relaxed slabs, with the film still strained.", "shortest_distance_across_A": "The shortest distance between an atom of the substrate and one of the film.", "interface_dipole_eV": "How far joining raises the film's levels against the substrate's, from where a common vacuum level puts them.", "standard_errors": "Rough allowances for tied endings, a field in a slab, charge in r²SCAN's bands or a semimetal's gap on the k-mesh. They aren't statistical, and leave out the method's own error."}, "search": ["the learned potential PET-MAD, with D3's dispersion, relaxed 32 placings of 2 pairs of endings, and has a work of separation of 1.53 J/m² for this one", "MgCN₂ ends, before relaxing and in one cell of its face, in N, MgC at 0.5 Å, N at 0.9 Å, N at 2.6 Å", "Bi₂MgO₆ ends, before relaxing and in one cell of its face, in O₃, Bi₂Mg at 1.0 Å, O₃ at 1.9 Å, O₃ at 2.4 Å"], "other_endings": ["in the same DFT with Bi₂MgO₆ ending in O, O₂ at 0.5 Å, Bi₂Mg at 1.5 Å, O₃ at 2.4 Å (the cut goes through a plane of O₃, and leaves it partly filled, with O), which ranks 0.50 J/m² behind: valence offset −1.37 eV, conduction offset −5.33 eV, dipole +0.44 eV and work of separation 0.96 J/m², with a bare ionisation energy of 7.97 eV for Bi₂MgO₆ and O–N nearest across (its joined cell's furthest atom, of Mg, moved 0.75 Å; less sure, for charge in r²SCAN's own bands and a rearranged bare slab)"], "bonding": "shortest distance across 1.98 Å (O–Mg, the film's atom first); contacts within 1.17 times their covalent radii and 0.7 Å of both atoms' shortest: O–Mg 6.1 per nm² at 1.98–2.01 Å, Mg–N 2.0 per nm² at 2.42 Å, Bi–N 4.1 per nm² at 2.44–2.45 Å", "structure": {"cell_A": [[0.0, 5.064, 0.0], [-9.729, 0.0, 0.0], [0.0, 0.0, 56.0]], "symbols": "N Mg C N N Mg C N N Mg C N N Mg C N N Mg C N N Mg C N N Mg C N N Mg C N N Mg C N N Mg C N N Mg C N N Mg C N N Mg C N N Mg C N N Mg C N N Mg C N N Mg C N N Mg C N N Mg C N N Mg C N N Mg C N O O O Bi Bi Mg O O O O O O Bi Bi Mg O O O O O O Bi Bi Mg O O O O O O Bi Bi Mg O O O O O O Bi Bi Mg O O O O O O Bi Bi Mg O O O O O O Bi Bi Mg O O O O O O Bi Bi Mg O O O O O O Bi Bi Mg O O O O O O Bi Bi Mg O O O", "substrate_atoms": 84, "positions_from_the_learned_potential_A": [[-4.87, 2.48, 7.48], [-3.24, 3.78, 7.92], [-4.86, 1.31, 7.8], [-4.86, 0.13, 8.17], [-3.24, 3.56, 10.05], [-4.87, 4.95, 10.41], [-6.49, 2.41, 10.46], [-6.49, 1.26, 10.87], [-4.86, 4.58, 12.59], [-6.49, 0.91, 13.05], [-4.86, 3.44, 13.05], [-4.86, 2.3, 13.5], [-3.24, 0.56, 15.2], [-4.86, 1.95, 15.66], [-3.24, 4.48, 15.66], [-6.49, 3.34, 16.11], [-4.86, 1.59, 17.81], [-6.49, 2.99, 18.26], [-4.86, 0.46, 18.26], [-4.86, 4.38, 18.72], [-3.24, 2.61, 20.4], [-4.86, 4.0, 20.92], [-6.49, 1.48, 20.86], [-6.5, 0.35, 21.32], [-4.86, 3.66, 23.03], [-6.45, 5.04, 23.51], [-4.86, 2.53, 23.5], [-4.86, 1.4, 23.94], [-1.62, 2.48, 7.48], [-0.0, 3.78, 7.92], [-1.62, 1.31, 7.8], [-1.62, 0.13, 8.17], [-0.0, 3.56, 10.05], [-1.62, 4.95, 10.41], [-3.24, 2.41, 10.46], [-3.24, 1.26, 10.87], [-1.62, 4.58, 12.59], [-3.24, 0.91, 13.05], [-1.62, 3.44, 13.05], [-1.62, 2.3, 13.5], [-0.0, 0.56, 15.2], [-1.62, 1.95, 15.66], [-0.0, 4.48, 15.66], [-3.24, 3.34, 16.11], [-1.62, 1.59, 17.81], [-3.24, 2.99, 18.26], [-1.62, 0.46, 18.26], [-1.62, 4.38, 18.72], [-0.0, 2.61, 20.4], [-1.63, 4.0, 20.9], [-3.24, 1.48, 20.87], [-3.23, 0.35, 21.32], [-1.62, 3.64, 23.02], [-3.27, 5.05, 23.51], [-1.61, 2.54, 23.55], [-1.59, 1.4, 24.0], [-8.11, 2.48, 7.48], [-6.49, 3.78, 7.92], [-8.11, 1.31, 7.8], [-8.11, 0.13, 8.17], [-6.49, 3.56, 10.05], [-8.11, 4.95, 10.41], [-0.0, 2.41, 10.46], [-0.0, 1.26, 10.87], [-8.11, 4.58, 12.59], [0.0, 0.91, 13.05], [-8.11, 3.44, 13.05], [-8.11, 2.3, 13.5], [-6.49, 0.56, 15.2], [-8.11, 1.95, 15.66], [-6.49, 4.48, 15.66], [-9.73, 3.34, 16.11], [-8.11, 1.59, 17.81], [0.0, 2.99, 18.26], [-8.11, 0.46, 18.26], [-8.11, 4.38, 18.72], [-6.48, 2.61, 20.4], [-8.1, 4.0, 20.9], [-0.0, 1.48, 20.86], [-9.73, 0.35, 21.32], [-8.11, 3.64, 23.03], [-9.73, 5.04, 23.46], [-8.12, 2.54, 23.55], [-8.13, 1.39, 24.0], [-4.87, 2.26, 48.52], [-8.07, 2.37, 48.48], [-1.65, 2.35, 48.48], [-3.21, 2.96, 47.42], [-6.52, 2.96, 47.42], [-0.0, 2.97, 47.44], [-1.62, 4.12, 46.57], [-8.11, 4.12, 46.57], [-4.86, 4.1, 46.61], [-9.72, 1.48, 46.04], [-6.45, 1.46, 46.0], [-3.28, 1.46, 46.0], [-8.1, 0.51, 45.06], [-1.62, 0.51, 45.07], [-4.87, 0.5, 45.06], [-3.26, 4.62, 44.16], [-6.47, 4.61, 44.16], [-0.0, 4.63, 44.11], [-4.87, 2.11, 43.71], [-8.12, 2.11, 43.69], [-1.61, 2.11, 43.69], [-3.23, 3.04, 42.74], [-6.5, 3.04, 42.72], [-0.0, 3.04, 42.73], [-1.61, 3.97, 41.79], [-8.12, 4.0, 41.81], [-4.87, 3.98, 41.76], [-0.0, 1.45, 41.36], [-6.47, 1.44, 41.32], [-3.26, 1.47, 41.31], [-8.1, 0.51, 40.38], [-1.63, 0.51, 40.39], [-4.86, 0.51, 40.38], [-3.25, 4.64, 39.44], [-6.47, 4.61, 39.46], [-9.72, 4.64, 39.41], [-4.86, 2.1, 39.01], [-8.12, 2.11, 38.98], [-1.61, 2.08, 38.96], [-3.23, 3.04, 38.04], [-6.5, 3.04, 38.03], [-0.0, 3.04, 38.04], [-1.61, 3.97, 37.1], [-8.12, 4.0, 37.11], [-4.87, 3.98, 37.06], [-0.0, 1.45, 36.66], [-6.47, 1.44, 36.63], [-3.26, 1.47, 36.61], [-8.1, 0.51, 35.69], [-1.63, 0.51, 35.7], [-4.86, 0.51, 35.69], [-3.25, 4.64, 34.75], [-6.47, 4.61, 34.77], [-9.72, 4.64, 34.72], [-4.86, 2.1, 34.32], [-8.12, 2.11, 34.29], [-1.61, 2.08, 34.27], [-3.23, 3.04, 33.35], [-6.5, 3.04, 33.34], [-0.0, 3.04, 33.35], [-1.61, 3.97, 32.4], [-8.12, 4.0, 32.42], [-4.87, 3.98, 32.37], [-0.0, 1.45, 31.97], [-6.47, 1.44, 31.94], [-3.26, 1.47, 31.92], [-8.1, 0.51, 31.0], [-1.63, 0.51, 31.01], [-4.86, 0.51, 31.0], [-3.26, 4.62, 30.07], [-6.47, 4.62, 30.07], [-9.73, 4.63, 30.04], [-4.87, 2.06, 29.57], [-8.12, 2.05, 29.51], [-1.61, 2.04, 29.51], [-3.23, 3.05, 28.66], [-6.49, 3.06, 28.65], [-0.0, 3.06, 28.67], [-1.59, 4.05, 27.8], [-8.14, 4.06, 27.8], [-4.86, 4.05, 27.74], [-9.73, 1.62, 27.04], [-6.47, 1.64, 27.08], [-3.25, 1.64, 27.08], [-8.06, 0.47, 26.33], [-1.66, 0.47, 26.34], [-4.86, 0.45, 26.3], [-3.22, 4.62, 25.44], [-6.5, 4.62, 25.44], [-9.73, 4.57, 25.4]], "relaxed_positions_A": [[-4.87, 2.48, 7.48], [-3.24, 3.78, 7.92], [-4.86, 1.31, 7.8], [-4.86, 0.13, 8.17], [-3.24, 3.56, 10.05], [-4.87, 4.95, 10.41], [-6.49, 2.41, 10.46], [-6.49, 1.26, 10.87], [-4.86, 4.58, 12.59], [-6.49, 0.91, 13.05], [-4.86, 3.44, 13.05], [-4.86, 2.3, 13.5], [-3.24, 0.56, 15.2], [-4.86, 1.95, 15.66], [-3.24, 4.48, 15.66], [-6.49, 3.34, 16.11], [-4.86, 1.59, 17.81], [-6.49, 2.99, 18.26], [-4.86, 0.46, 18.26], [-4.86, 4.38, 18.72], [-3.24, 2.62, 20.42], [-4.86, 4.01, 20.9], [-6.49, 1.49, 20.89], [-6.5, 0.35, 21.35], [-4.86, 3.64, 23.04], [-6.44, 5.03, 23.5], [-4.86, 2.51, 23.54], [-4.86, 1.39, 24.0], [-1.62, 2.48, 7.48], [-0.0, 3.78, 7.92], [-1.62, 1.31, 7.8], [-1.62, 0.13, 8.17], [-0.0, 3.56, 10.05], [-1.62, 4.95, 10.41], [-3.24, 2.41, 10.46], [-3.24, 1.26, 10.87], [-1.62, 4.58, 12.59], [-3.24, 0.91, 13.05], [-1.62, 3.44, 13.05], [-1.62, 2.3, 13.5], [0.0, 0.56, 15.2], [-1.62, 1.95, 15.66], [0.0, 4.48, 15.66], [-3.24, 3.34, 16.11], [-1.62, 1.59, 17.81], [-3.24, 2.99, 18.26], [-1.62, 0.46, 18.26], [-1.62, 4.38, 18.72], [0.0, 2.62, 20.42], [-1.63, 4.01, 20.88], [-3.24, 1.49, 20.88], [-3.23, 0.35, 21.35], [-1.62, 3.62, 23.03], [-3.29, 5.03, 23.5], [-1.61, 2.52, 23.56], [-1.59, 1.38, 24.02], [-8.11, 2.48, 7.48], [-6.49, 3.78, 7.92], [-8.11, 1.31, 7.8], [-8.11, 0.13, 8.17], [-6.49, 3.56, 10.05], [-8.11, 4.95, 10.41], [-0.0, 2.41, 10.46], [-0.0, 1.26, 10.87], [-8.11, 4.58, 12.59], [0.0, 0.91, 13.05], [-8.11, 3.44, 13.05], [-8.11, 2.3, 13.5], [-6.49, 0.56, 15.2], [-8.11, 1.95, 15.66], [-6.49, 4.48, 15.66], [-9.73, 3.34, 16.11], [-8.11, 1.59, 17.81], [0.0, 2.99, 18.26], [-8.11, 0.46, 18.26], [-8.11, 4.38, 18.72], [-6.49, 2.62, 20.42], [-8.1, 4.01, 20.88], [0.0, 1.49, 20.88], [-9.73, 0.35, 21.33], [-8.11, 3.62, 23.04], [-9.73, 5.02, 23.44], [-8.12, 2.52, 23.56], [-8.13, 1.38, 24.02], [-4.87, 2.29, 48.48], [-8.07, 2.39, 48.44], [-1.65, 2.38, 48.44], [-3.21, 2.98, 47.38], [-6.52, 2.99, 47.38], [-0.0, 2.99, 47.39], [-1.62, 4.14, 46.53], [-8.11, 4.14, 46.52], [-4.86, 4.12, 46.57], [-9.72, 1.51, 46.0], [-6.45, 1.49, 45.95], [-3.28, 1.49, 45.95], [-8.1, 0.53, 45.02], [-1.62, 0.54, 45.03], [-4.86, 0.53, 45.02], [-3.26, 4.65, 44.11], [-6.47, 4.64, 44.12], [-0.0, 4.65, 44.06], [-4.87, 2.13, 43.66], [-8.12, 2.14, 43.65], [-1.61, 2.13, 43.65], [-3.23, 3.07, 42.69], [-6.5, 3.07, 42.68], [-0.0, 3.06, 42.69], [-1.61, 4.0, 41.74], [-8.12, 4.03, 41.76], [-4.87, 4.01, 41.71], [-0.0, 1.48, 41.31], [-6.47, 1.47, 41.28], [-3.26, 1.5, 41.26], [-8.1, 0.54, 40.34], [-1.63, 0.53, 40.35], [-4.86, 0.53, 40.34], [-3.25, 4.67, 39.4], [-6.47, 4.64, 39.42], [-9.72, 4.66, 39.36], [-4.86, 2.12, 38.97], [-8.12, 2.13, 38.93], [-1.61, 2.1, 38.92], [-3.23, 3.07, 38.0], [-6.5, 3.07, 37.99], [-0.0, 3.06, 37.99], [-1.61, 4.0, 37.05], [-8.12, 4.03, 37.07], [-4.87, 4.01, 37.02], [-0.0, 1.48, 36.62], [-6.47, 1.47, 36.59], [-3.26, 1.5, 36.57], [-8.1, 0.54, 35.64], [-1.63, 0.53, 35.65], [-4.86, 0.53, 35.65], [-3.25, 4.67, 34.71], [-6.47, 4.64, 34.73], [-9.72, 4.66, 34.67], [-4.86, 2.12, 34.27], [-8.12, 2.13, 34.24], [-1.61, 2.1, 34.22], [-3.23, 3.07, 33.31], [-6.5, 3.07, 33.3], [-0.0, 3.06, 33.3], [-1.61, 4.0, 32.36], [-8.12, 4.03, 32.38], [-4.87, 4.01, 32.33], [-0.0, 1.48, 31.93], [-6.47, 1.47, 31.9], [-3.26, 1.5, 31.88], [-8.1, 0.54, 30.95], [-1.63, 0.53, 30.96], [-4.86, 0.53, 30.96], [-3.26, 4.64, 30.05], [-6.47, 4.63, 30.05], [-9.73, 4.64, 30.02], [-4.87, 2.09, 29.54], [-8.11, 2.07, 29.5], [-1.61, 2.07, 29.49], [-3.23, 3.08, 28.61], [-6.49, 3.09, 28.61], [0.0, 3.07, 28.63], [-1.58, 4.09, 27.79], [-8.14, 4.1, 27.79], [-4.86, 4.1, 27.72], [-9.73, 1.62, 27.04], [-6.48, 1.65, 27.06], [-3.25, 1.65, 27.07], [-8.07, 0.48, 26.29], [-1.65, 0.48, 26.3], [-4.86, 0.49, 26.25], [-3.21, 4.6, 25.44], [-6.51, 4.6, 25.44], [-9.73, 4.54, 25.4]], "largest_force_eV_per_A": 0.016}, "notes_on_the_results": {"warnings": ["In r²SCAN's narrower gaps the two crystals' bands overlap, so charge that passes between them may make the offsets too small."]}, "run_times": ["structure search with the learned potential PET-MAD and D3 (174 atoms): 606 s on 16 vCPUs (AMD EPYC).", "r²SCAN+rVV10 potentials and edges of a bulk crystal in our DFT code, 2 runs (4 to 18 atoms): 4 to 6 s each on 16 vCPUs (AMD EPYC).", "HSE06 band edges of a bulk crystal in our DFT code, 2 runs (4 to 18 atoms): 6 to 12 s each on 16 vCPUs (AMD EPYC).", "r²SCAN+rVV10 relaxation of a slab in our DFT code, 5 runs (84 to 174 atoms): 40 to 422 s each on 16 vCPUs (AMD EPYC, Intel Xeon).", "r²SCAN+rVV10 single point of a slab in our DFT code, 5 runs (84 to 174 atoms): 21 to 110 s each on 16 vCPUs (AMD EPYC, Intel Xeon)."]}